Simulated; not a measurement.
{"series": "Ordered monolayers: R–NH₂ → RNH₂*; bare tetragonal SrTiO₃(001), TiO₂-ended; 3.30 molecules per nm²", "what_changes": "the tail", "about": "These values are gathered from the members' own records, and the series may have further members that aren't given here. A pair of members is compared in the methods that have both. The methods disagree on it if two put it in opposite orders, each by more than any stated margin, and it's otherwise too close to tell if one is within that margin. Signs are counted likewise. A percentage is null where the mean size is within the margin. Agreement between methods doesn't show that they're right.", "quantities": [{"quantity": "the energy of the equation, per molecule, in eV", "methods_and_checks": ["Plane-wave PAW DFT in VASP 6.6.1, at 0 K with no vibrations. rev-vdW-DF2 relaxed the structures, and r²SCAN+rVV10, optB88-vdW and BEEF-vdW are single points on those. These calculations missed our marks against measured monolayers, as their changes of work function are off by 69 to 87%, mostly too negative, and their energies are unchecked. A second, harder search of 55 random layers found a packing over 0.1 eV lower for 3 of them, by up to 0.3 eV (16%). It moved their changes of work function, which depend strongly on the packing, by about 0.14 eV (12%) on average, and by up to 1.6 eV."], "members": [{"member": "R = butyl", "rev-vdW-DF2": -1.44, "r²SCAN+rVV10": -1.58, "optB88-vdW": -1.65, "BEEF-vdW": -1.13}, {"member": "R = phenyl", "rev-vdW-DF2": -1.33, "r²SCAN+rVV10": -1.5, "optB88-vdW": -1.55, "BEEF-vdW": -0.93}, {"member": "R = octyl", "rev-vdW-DF2": -1.75, "r²SCAN+rVV10": -1.86, "optB88-vdW": -2.08, "BEEF-vdW": -1.43}, {"member": "R = 1H,1H,2H,2H-perfluorodecyl", "rev-vdW-DF2": -1.77, "r²SCAN+rVV10": -2.13, "optB88-vdW": -2.37, "BEEF-vdW": -1.66}, {"member": "R = dodecyl", "rev-vdW-DF2": -2.08, "r²SCAN+rVV10": -2.2, "optB88-vdW": -2.55, "BEEF-vdW": -1.7}, {"member": "R = octadecyl", "rev-vdW-DF2": -2.62, "r²SCAN+rVV10": -2.73, "optB88-vdW": -3.3, "BEEF-vdW": -2.12}], "agreement": {"margin": 0.1, "all methods": {"on_each_member's_sign": {"agree": 6, "disagree": 0}, "on_each_pair's_order": {"agree": 12, "disagree": 0, "too_close_to_tell": 3}}, "r²SCAN+rVV10 against rev-vdW-DF2": {"on_each_member's_sign": {"agree": 6, "disagree": 0}, "on_each_pair's_order": {"agree": 12, "disagree": 0, "too_close_to_tell": 3}, "mean_difference": -0.168, "mean_absolute_difference_as_percent_of_the_mean_size": 9.2, "mean_absolute_difference_in_changes_between_members_as_percent_of_their_mean_size": 17.3}, "optB88-vdW against rev-vdW-DF2": {"on_each_member's_sign": {"agree": 6, "disagree": 0}, "on_each_pair's_order": {"agree": 13, "disagree": 0, "too_close_to_tell": 2}, "mean_difference": -0.418, "mean_absolute_difference_as_percent_of_the_mean_size": 22.8, "mean_absolute_difference_in_changes_between_members_as_percent_of_their_mean_size": 43.3}, "BEEF-vdW against rev-vdW-DF2": {"on_each_member's_sign": {"agree": 6, "disagree": 0}, "on_each_pair's_order": {"agree": 13, "disagree": 0, "too_close_to_tell": 2}, "mean_difference": 0.337, "mean_absolute_difference_as_percent_of_the_mean_size": 18.4, "mean_absolute_difference_in_changes_between_members_as_percent_of_their_mean_size": 27.2}}}, {"quantity": "the change of work function, in eV", "methods_and_checks": ["Plane-wave PAW DFT in VASP 6.6.1, at 0 K with no vibrations. rev-vdW-DF2 relaxed the structures, and r²SCAN+rVV10, optB88-vdW and BEEF-vdW are single points on those. These calculations missed our marks against measured monolayers, as their changes of work function are off by 69 to 87%, mostly too negative, and their energies are unchecked. A second, harder search of 55 random layers found a packing over 0.1 eV lower for 3 of them, by up to 0.3 eV (16%). It moved their changes of work function, which depend strongly on the packing, by about 0.14 eV (12%) on average, and by up to 1.6 eV."], "members": [{"member": "R = butyl", "rev-vdW-DF2": -2.11, "r²SCAN+rVV10": -2.11, "optB88-vdW": -2.12, "BEEF-vdW": -2.12}, {"member": "R = phenyl", "rev-vdW-DF2": -1.47, "r²SCAN+rVV10": -1.46, "optB88-vdW": -1.48, "BEEF-vdW": -1.46}, {"member": "R = octyl", "rev-vdW-DF2": -2.14, "r²SCAN+rVV10": -2.14, "optB88-vdW": -2.15, "BEEF-vdW": -2.15}, {"member": "R = 1H,1H,2H,2H-perfluorodecyl", "rev-vdW-DF2": -0.48, "r²SCAN+rVV10": -0.45, "optB88-vdW": -0.47, "BEEF-vdW": -0.47}, {"member": "R = dodecyl", "rev-vdW-DF2": -2.24, "r²SCAN+rVV10": -2.25, "optB88-vdW": -2.25, "BEEF-vdW": -2.25}, {"member": "R = octadecyl", "rev-vdW-DF2": -2.09, "r²SCAN+rVV10": -2.09, "optB88-vdW": -2.09, "BEEF-vdW": -2.09}], "agreement": {"margin": 0.3, "all methods": {"on_each_member's_sign": {"agree": 6, "disagree": 0}, "on_each_pair's_order": {"agree": 9, "disagree": 0, "too_close_to_tell": 6}}, "r²SCAN+rVV10 against rev-vdW-DF2": {"on_each_member's_sign": {"agree": 6, "disagree": 0}, "on_each_pair's_order": {"agree": 9, "disagree": 0, "too_close_to_tell": 6}, "mean_difference": 0.005, "mean_absolute_difference_as_percent_of_the_mean_size": 0.5, "mean_absolute_difference_in_changes_between_members_as_percent_of_their_mean_size": 2.1}, "optB88-vdW against rev-vdW-DF2": {"on_each_member's_sign": {"agree": 6, "disagree": 0}, "on_each_pair's_order": {"agree": 9, "disagree": 0, "too_close_to_tell": 6}, "mean_difference": -0.005, "mean_absolute_difference_as_percent_of_the_mean_size": 0.5, "mean_absolute_difference_in_changes_between_members_as_percent_of_their_mean_size": 1.2}, "BEEF-vdW against rev-vdW-DF2": {"on_each_member's_sign": {"agree": 6, "disagree": 0}, "on_each_pair's_order": {"agree": 9, "disagree": 0, "too_close_to_tell": 6}, "mean_difference": -0.00167, "mean_absolute_difference_as_percent_of_the_mean_size": 0.5, "mean_absolute_difference_in_changes_between_members_as_percent_of_their_mean_size": 1.6}}}]}